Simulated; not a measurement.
{"film": "amorphous In–Ga–Zn oxide (In:Ga:Zn = 2:1:2)", "defect": "one added F", "series": "Added F atoms in amorphous In–Ga–Zn oxide (In:Ga:Zn = 2:1:2), from site to site", "method": "Plane-wave PAW DFT in our DFT code, at the one k-point (¼, ¼, ¼) and at the film's own fixed lattice. r²SCAN found the structures, with the middle of a smooth cutoff at 330 eV in the searches and then at 540 eV. HSE06, DD-PBE0 and HISS are single points at those structures, at 510 eV. DD-PBE0 has 1/ε∞ = 0.265 of exact exchange, by the film's calculated ε∞, and HISS is a double range-separated hybrid. An even number of electrons was relaxed without spin, and then tested for a lower magnetic state in r²SCAN, but not in the hybrids. \"HSE06, relaxed\" is no single point, but has each structure converged again in HSE06. At each charge DFT relaxed starting structures about the site. Where a first round of those gave a form of the wanted sort, with an even number of electrons, a learned potential proposed more. The lowest form of that sort was taken, which needn't be the lowest in the cell. Where hops were searched, it then settled, step by step, into any lower minimum that it reaches with its charge kept, either over less than 0.2 eV or, if that minimum is no hop away, by a way no higher than its lowest hop. The film wasn't annealed about it. Only the ion F⁻ was searched, between the film's atoms or in the place of an O that it pushes out. The first starts lay within about 3.5 Å of the chosen O, and were followed wherever they relaxed to. A hop moves the defect by over 1.5 Å, or changes which anions are bonded to each other. It keeps its charge all the way, and in r²SCAN has a barrier back of at least 0.15 eV. Ways on which the charge leaves for a band weren't aimed at, and don't count. A move of under 2.5 Å counts only if the ion both loses a metal and gains one. Changing places with an O was hardly searched. A hop may only cross the void that it's in, and leaving that can take several times as much, so the lowest doesn't show how mobile it is. A hop's barrier is r²SCAN's highest saddle over the start, with no zero-point energy or correction for images. Where it has several, those within 0.1 eV of that one were tested too, and some lower ones, as where its prefactor is large. Its rate adds the waiting time over any of them that lengthens the wait by a quarter or more in some method. An untested one may still be the slowest. A rate is along that one way, and counts no time in any minimum but the start. A hop's end may fall further. A single hop may be undone, so these aren't the activation energies of diffusion. Climbing-image nudged elastic bands (NEBs) ran towards the likeliest neighbouring minima. A saddle was sought at each hump, and any that converged was relaxed down both sides, until saddles, or NEBs with no hump, joined the two ends, or a few rounds had run. The lowest hops found are given, with each sort of end in turn. Rates are from harmonic transition-state theory with quantum modes and no thermal expansion, times Skodje and Truhlar's tunnelling factor for a parabolic barrier. A prefactor is one saddle's rate divided by exp(−barrier/kT), so it includes the zero-point energy, which the barrier leaves out. Every method's rate has r²SCAN's prefactor, in which any other mode within 15 cm⁻¹ of zero counts as 15. The modes are the whole cell's, at the lower cutoff. Structures and charges are r²SCAN's. A way that was still unjoined after a few rounds of NEBs was dropped, unless those put it under every joined hop, in which case more were run. In, Ga and Zn count as bonded to O, F or N within 2.65, 2.35 and 2.5 Å, and to Cl within 0.35 more. Two anions are bonded within 2.1 Å, or 2.3 with Cl. A metal's count of O leaves out an added O₂. Its bond to O is broken or made if it passes that length by 0.15 Å on both sides.", "film's_making": "The film is modelled by 7 cubic, periodic and stoichiometric cells of 161 atoms, with no surface and no hydrogen of their own. A learned potential cooled each from a melt, at 10 K/ps from 1,900 to 700 K, at no pressure. 1 more of this film's cells was dropped for beginning to crystallise. r²SCAN relaxed the cells to zero pressure, though a cube keeps a shear stress of about 1 GPa, and aged them: it put a vacancy (neutral, and +2) or a proton at each O, or a hydride beside each metal atom, relaxed, undid that and relaxed again, and kept any form that was over 0.04 eV lower with no O–O or metal–metal bond. A wider search can still find lower ones. A sputtered or ALD film isn't made so, and its structure may differ.", "known_errors": "At 14 sites of seven such defects in two compositions, r²SCAN's search was repeated with about twice the starts and paths. Two, of F and Cl in an O's place, found lower starts and hadn't ended. Of the others' 14 lowest barriers, eight stayed within 0.05 eV, and six fell, by 3 to 23%, so a lower hop is often missed. Converged again in cells four times as large, in r²SCAN at the lower cutoff, 13 barriers moved by 0.06 eV (root mean square; 4% of their mean), and one of them by about 20%. Another, which moves 26 atoms, didn't converge there. At the same structures, 94 r²SCAN barriers, none of them O₂'s, differed in VASP by 0.05 eV (root mean square; 4% of their mean), and the oxide ion's by 9%. Against the RPA at the same structures, 131 barriers of F, Cl, N₂ and the oxide ion differed by 8% in r²SCAN, 4% in HSE06, 5% in DD-PBE0 and 14% in HISS (root mean squares, over their mean of 1.3 eV). These defects' prefactors weren't tested, and nor was the harmonic approximation.", "lab_check": "We know of no measured barrier or rate that is surely this defect's, so these values are unchecked.", "cell": {"atoms": "In28 Ga14 Zn28 O91", "side_Å": 12.82, "film's_density_g/cm³": 6.03}, "site": "cell 6, site 117, an O that was chosen at random, apart from its cell's others", "charges": [{"charge": "−1", "start": {"it_is": "a fluoride ion", "its_anions": [{"atom": "F", "its_metals_(and_how_many_O_each_has)": "Zn at 1.97 Å (4 O), In at 2.32 Å (4 O)", "Bader_charge_e": -0.8}]}, "search": "21 relaxations at neighbouring places, 20 NEBs and 26 saddles, some of which may be the same", "hops": [{"hop": "F moves to another place", "its_move_Å": 2.69, "its_metals": {"kept": "In", "lost": "Zn", "gained": "In"}, "saddles_on_the_way": 1, "film's_change": {"furthest_move": "F by 2.69 Å", "move_over_0.5_Å": "1 F and 3 O", "bonds_broken": "2 In–O", "bonds_made": "1 In–O"}, "saddle": {"its_unstable_mode_moves_most": "F", "its_anions": [{"atom": "F", "its_metals_(and_how_many_O_each_has)": "Zn at 2.12 Å (3 O), In at 2.15 Å (4 O)", "Bader_charge_e": -0.81}], "atoms_within_3.5_Å_of_the_moving_F_xyz": "F 0.00 0.00 0.00; Zn -0.31 1.61 1.35; In -0.35 0.99 -1.87; Ga -0.39 -1.45 2.03; O 0.12 0.23 2.54; O -0.24 2.53 -0.46; O -1.26 -0.83 -2.17; Zn -1.71 -1.95 -0.66; O 1.02 -2.27 1.05; O -1.94 -1.92 1.24; O 2.74 -0.46 -1.24; In 2.73 -1.13 0.80", "imaginary_wavenumber_cm⁻¹": 67}, "end": {"it_is": "a fluoride ion", "its_anions": [{"atom": "F", "its_metals_(and_how_many_O_each_has)": "In at 2.16 Å (4 O), In at 2.27 Å (4 O)", "Bader_charge_e": -0.81}]}, "end_over_the_start_eV": {"r²SCAN": 0.16, "HSE06": 0.07, "DD-PBE0": 0.06, "HISS": -0.07, "HSE06, relaxed": 0.09}, "barrier_eV": {"r²SCAN": 0.44, "HSE06": 0.37, "DD-PBE0": 0.35, "HISS": 0.27, "HSE06, relaxed": 0.38}, "barrier's_range_across_methods": {"eV": 0.17, "percent_of_their_mean": 46}, "zero-point_change_eV": 0.04, "rates": {"100 °C": {"prefactor_THz": 0.24, "log10_of_the_rate_per_second": {"r²SCAN": 5.5, "HSE06": 6.4, "DD-PBE0": 6.6, "HISS": 7.7, "HSE06, relaxed": 6.3}, "range_in_decades": 2.2}, "250 °C": {"prefactor_THz": 0.29, "log10_of_the_rate_per_second": {"r²SCAN": 7.2, "HSE06": 7.9, "DD-PBE0": 8.1, "HISS": 8.8, "HSE06, relaxed": 7.8}, "range_in_decades": 1.6}, "400 °C": {"prefactor_THz": 0.31, "log10_of_the_rate_per_second": {"r²SCAN": 8.2, "HSE06": 8.8, "DD-PBE0": 8.9, "HISS": 9.5, "HSE06, relaxed": 8.7}, "range_in_decades": 1.2}}}, {"hop": "F moves to another place", "its_move_Å": 2.59, "its_metals": {"kept": "Zn", "lost": "In", "gained": "In2Zn"}, "saddles_on_the_way": 1, "film's_change": {"furthest_move": "F by 2.59 Å", "move_over_0.5_Å": "1 F and 2 O", "bonds_broken": "3 In–O", "bonds_made": "1 In–O"}, "saddle": {"its_unstable_mode_moves_most": "F", "its_anions": [{"atom": "F", "its_metals_(and_how_many_O_each_has)": "Zn at 1.85 Å (4 O)", "Bader_charge_e": -0.77}], "atoms_within_3.5_Å_of_the_moving_F_xyz": "F 0.00 0.00 0.00; Zn 1.61 -0.22 0.89; O 2.29 0.52 -1.12; O -2.13 -0.73 -1.60; O 0.42 0.65 2.75; In 1.05 2.25 -1.78; Zn 1.18 2.18 1.85; O 0.67 3.06 0.19; O -2.85 1.49 0.46; In 1.95 -0.89 -2.52; O 0.58 0.51 -3.27; In -1.48 3.02 0.03; O -1.07 2.58 -1.97; O 2.92 1.28 1.35; O 2.62 -1.73 1.55", "imaginary_wavenumber_cm⁻¹": 91}, "end": {"it_is": "a fluoride ion", "its_anions": [{"atom": "F", "its_metals_(and_how_many_O_each_has)": "Zn at 2.02 Å (4 O), In at 2.39 Å (5 O), Zn at 2.49 Å (4 O), In at 2.53 Å (6 O)", "Bader_charge_e": -0.79}]}, "end_over_the_start_eV": {"r²SCAN": 0.48, "HSE06": 0.36, "DD-PBE0": 0.35, "HISS": 0.22, "HSE06, relaxed": 0.37}, "barrier_eV": {"r²SCAN": 0.7, "HSE06": 0.56, "DD-PBE0": 0.55, "HISS": 0.42, "HSE06, relaxed": 0.56}, "barrier's_range_across_methods": {"eV": 0.27, "percent_of_their_mean": 49}, "zero-point_change_eV": 0.04, "rates": {"100 °C": {"prefactor_THz": 1.9, "log10_of_the_rate_per_second": {"r²SCAN": 2.9, "HSE06": 4.7, "DD-PBE0": 4.8, "HISS": 6.5, "HSE06, relaxed": 4.7}, "range_in_decades": 3.7}, "250 °C": {"prefactor_THz": 2.4, "log10_of_the_rate_per_second": {"r²SCAN": 5.7, "HSE06": 7.0, "DD-PBE0": 7.1, "HISS": 8.3, "HSE06, relaxed": 7.0}, "range_in_decades": 2.6}, "400 °C": {"prefactor_THz": 2.7, "log10_of_the_rate_per_second": {"r²SCAN": 7.2, "HSE06": 8.2, "DD-PBE0": 8.3, "HISS": 9.3, "HSE06, relaxed": 8.2}, "range_in_decades": 2.0}}}], "barriers_of_the_other_hops_that_were_found,_in_r²SCAN_at_the_lower_cutoff_eV": [0.85, 1.24, 1.29]}], "note_on_the_runs": "A run of rough relaxations has up to four, with the time of all and the steps of the longest.", "run_times": ["rough r²SCAN relaxations of a search, in our DFT code, 6 runs (162 atoms): 248 to 1,922 s each on 4 vCPUs (AMD EPYC, Intel Xeon).", "rough r²SCAN bands, with their saddles and descents, in our DFT code, 20 runs (162 atoms): 283 to 4,404 s each on 4 vCPUs (AMD EPYC, Intel Xeon).", "r²SCAN saddle search and single point, in our DFT code, 2 runs (162 atoms): 394 to 444 s each on 8 vCPUs (Intel Xeon).", "single points in HSE06, DD-PBE0, HISS, with the search for lower states, in our DFT code, 4 runs (162 atoms): 808 to 1,546 s each on 16 vCPUs (AMD EPYC, Intel Xeon).", "HSE06 saddle search and single point, in our DFT code, 2 runs (162 atoms): 757 to 1,402 s each on 16 vCPUs (AMD EPYC, Intel Xeon).", "r²SCAN relaxation and single point, in our DFT code, 2 runs (162 atoms): 581 to 667 s each on 8 vCPUs (Intel Xeon).", "HSE06 relaxation and single point, in our DFT code, 2 runs (162 atoms): 500 to 506 s each on 16 vCPUs (AMD EPYC).", "the whole cell's rough r²SCAN force constants, by finite differences, in our DFT code, 3 runs (162 atoms): 200 to 215 s each on one H100."]}